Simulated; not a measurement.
{"subject": "The ideal tensile strength of the (101)[010] symmetric tilt boundary of WSi2 (C11b)", "series": ["Tensile strength of grain boundaries in WSi2 (C11b): symmetric tilt about [010]", "Tensile strength of grain boundaries in WSi2 (C11b): twins by 180° about the boundary's normal", "Tensile strength of the (101)[010] symmetric tilt boundary in C11b crystals"], "method": "Plane-wave PAW DFT in VASP 6.6.1 (our patched build, which its runs name), at 0 K, without vibrations or spin–orbit coupling. A periodic bicrystal is stretched along its boundaries' normal, with its width held at the bulk's and no shear strain, and its atoms are relaxed at each step. The strength is the highest normal stress on that path. r²SCAN, PBEsol and RPBE each have a path of their own, on their own lattice and with their own random shaking. The cell is too small for a crack or a dislocation to start locally, so this is an ideal strength, far above a real one. The cell has 24 sites, is 3.2 Å across at its narrowest, and has two equivalent boundaries about 12 Å apart. Their starting form was proposed by a search on potentials, relaxed by DFT in our DFT code, and scaled to VASP's lattice. Strains count from that clean cell's height. The steps are of 3% strain, until the stress has fallen by a fifth, or for three steps after its highest. Two more, of 1.5% and 0.75%, then start from the highest point so far. Each step's start is shaken by 0.02 Å, and relaxed without symmetry, by an optimiser of ours, to 0.008 eV/Å, or until its stress is 30% under the highest. So a stress that is marked as not fully relaxed shows only where we stopped, and might have fallen to nothing. No test for saddles follows, and the highest point usually lies slightly past an instability. The perfect crystal is stretched along the same direction, but unshaken and in its smallest cell, so no slip or longer wave can lower its strength. The datasets are Si and W_sv, the cutoff is 450 eV, and the Gaussian smearing is 0.15 eV. The bicrystal's mesh is 10×7×1. Stresses are corrected for the basis's own (Pulay) stress, which was found from the bulk's energies, and is +0.0 GPa in r²SCAN. The k-points that are listed for the lattice's runs are counted before the crystal's symmetry reduced them. The paths have no spin. r²SCAN's highest point is also solved from a start with parallel moments on its transition metals, though a rough first run in PBEsol can remove weak ones.", "known_errors": "In our tests, other shaking and a finer k-mesh changed 15 strengths of six boundaries by a median 2%, but one by over 10% (Cu with Bi), and moved Cu's stresses before the peak by up to 9% of its strength, and Al's by about 5%. Merely rerunning an Ir boundary that rearranges changed its strength by up to 12%. Doubling the cell's narrow side lowered the strength of Mo's Σ5 (310) by 11%, and made the Σ3 (111) of Mo and W give way sooner too, but didn't change that of NiAl's Σ5 (310). A second code, our DFT code, with the unstretched cell's height and shear relaxed, gave seven r²SCAN strengths from 5% lower to 0.5% higher. ", "lab_check": "Ideal strengths of grain boundaries have no lab check, as real ones fail from flaws at far lower stresses.", "the_perfect_crystal": {"strain_percent_and_stress_GPa": {"r²SCAN": [[0.0, 0.0], [3.0, 13.0], [6.0, 23.4], [9.0, 31.4], [12.0, 37.2], [15.0, 41.4], [18.0, 44.0], [21.0, 45.2], [24.0, 45.6], [24.75, 45.5], [25.5, 45.3], [27.0, 44.7], [30.0, 30.9, "not fully relaxed"]], "PBEsol": [[0.0, 0.4], [3.0, 13.1], [6.0, 23.1], [9.0, 30.7], [12.0, 36.1], [15.0, 40.0], [18.0, 42.4], [21.0, 43.5], [24.0, 43.6], [24.75, 43.5], [25.5, 43.3], [27.0, 42.7], [30.0, 38.8], [33.0, 26.4, "not fully relaxed"]], "RPBE": [[0.0, 0.2], [3.0, 11.9], [6.0, 21.1], [9.0, 28.0], [12.0, 32.9], [15.0, 36.4], [18.0, 38.6], [21.0, 39.6], [24.0, 39.6], [24.75, 39.5], [25.5, 39.3], [27.0, 38.5], [30.0, 30.6]]}, "strength_GPa": {"r²SCAN": 45.6, "PBEsol": 43.6, "RPBE": 39.6}, "r²SCAN_at_the_highest_stress": {"mean_sideways_stress_GPa": 15.5, "shear_stress_on_the_plane_GPa": 0.5}}, "the_boundary": {"strain_percent_and_stress_GPa": {"r²SCAN": [[0.0, 0.2], [3.0, 13.2], [6.0, 23.6], [9.0, 31.6], [12.0, 37.3], [15.0, 40.7], [15.75, 41.2], [16.5, 25.7, "not fully relaxed"], [18.0, 28.1, "not fully relaxed"]], "PBEsol": [[0.0, 0.5], [3.0, 13.0], [6.0, 23.0], [9.0, 30.5], [12.0, 35.6], [15.0, 38.4], [15.75, 23.9, "not fully relaxed"], [16.5, 26.9, "not fully relaxed"], [18.0, 24.6, "not fully relaxed"]], "RPBE": [[0.0, 0.4], [3.0, 12.0], [6.0, 21.2], [9.0, 27.9], [12.0, 32.5], [15.0, 34.8], [15.75, 24.1, "not fully relaxed"], [16.5, 22.8, "not fully relaxed"], [18.0, 23.6, "not fully relaxed"]]}, "strength_GPa": {"r²SCAN": 41.2, "PBEsol": 38.4, "RPBE": 34.8}, "r²SCAN_at_the_highest_stress": {"mean_sideways_stress_GPa": 11.7, "shear_stress_on_the_plane_GPa": 0.0}, "r²SCAN_structures": {"most_stretched_bond": {"atoms": "Si–Si", "length_A": {"at_0_percent": 2.25, "at_the_highest_stress": 2.51}, "its_nearer_atom_from_a_boundary_A": 1.1}, "roomiest_hole": {"at_0_percent": {"radius_to_the_nearest_nucleus_A": 2.1, "that_atom's_first_distance_from_a_boundary_A": 1}, "at_the_highest_stress": {"radius_to_the_nearest_nucleus_A": 2.2, "that_atom's_first_distance_from_a_boundary_A": 1}, "at_18_percent_not_fully_relaxed": {"radius_to_the_nearest_nucleus_A": 2.4, "that_atom's_first_distance_from_a_boundary_A": 2}}, "largest_sideways_slip_between_neighbours_A": {"at_the_highest_stress": 0.1, "at_18_percent_not_fully_relaxed": 0.4}}}, "result": {"strength_GPa": {"r²SCAN": 41.2, "PBEsol": 38.4, "RPBE": 34.8}, "change_from_the_perfect_crystal_percent": {"r²SCAN": -9.7, "PBEsol": -11.9, "RPBE": -12.2}, "agreement": "The methods span 15% of the highest strength. In PBEsol and RPBE it's weaker than the perfect crystal. In r²SCAN it's within 10% of the perfect crystal, which is too close to tell."}, "structure": {"about": "The bicrystal at its highest stress, relaxed in r²SCAN, in Cartesian Å. Its boundaries began near 0.5 and 0.0 of its height.", "cell": [[3.213, 0.0, 0.0], [-1.606, 4.221, 0.0], [0.0, 0.0, 27.671]], "atoms": ["W 2.41 0.39 -0.01", "Si -0.80 2.80 1.25", "Si 0.80 0.93 2.27", "W 0.80 3.34 3.52", "Si 2.41 1.54 4.67", "Si -0.81 3.90 5.74", "W 0.80 2.10 6.92", "Si 2.41 0.30 8.10", "Si -0.81 2.66 9.17", "W 0.80 0.86 10.33", "Si 0.80 3.27 11.56", "Si 2.41 1.41 12.58", "W -0.81 3.82 13.83", "Si 2.41 1.41 15.08", "Si 0.80 3.27 16.10", "W 0.80 0.86 17.33", "Si -0.81 2.66 18.49", "Si 2.41 0.30 19.56", "W 0.80 2.10 20.74", "Si -0.81 3.91 21.92", "Si 2.41 1.54 22.99", "W 0.80 3.34 24.14", "Si 0.80 0.93 25.39", "Si -0.80 2.80 26.41"]}, "run_times": ["r²SCAN stresses of the perfect crystal, for its lattice, in VASP (3 atoms): 4,385 s on 16 vCPUs (AMD EPYC).", "PBEsol stresses of the perfect crystal, for its lattice, in VASP (3 atoms): 1,190 s on 16 vCPUs (AMD EPYC).", "RPBE stresses of the perfect crystal, for its lattice, in VASP (3 atoms): 926 s on 16 vCPUs (AMD EPYC).", "r²SCAN relaxation in VASP, 9 runs (24 atoms): 287 to 1,159 s each on 32 vCPUs (AMD EPYC, Intel Xeon).", "r²SCAN single point from other starting moments in VASP (24 atoms): 366 s on 32 vCPUs (AMD EPYC).", "PBEsol relaxation in VASP, 9 runs (24 atoms): 129 to 658 s each on 32 vCPUs (AMD EPYC, Intel Xeon).", "RPBE relaxation in VASP, 9 runs (24 atoms): 126 to 791 s each on 32 vCPUs (AMD EPYC, Intel Xeon).", "r²SCAN relaxation in VASP, 13 runs (3 atoms): 102 to 497 s each on 16 vCPUs (AMD EPYC, Intel Xeon).", "r²SCAN single point from other starting moments in VASP (3 atoms): 247 s on 16 vCPUs (Intel Xeon).", "PBEsol relaxation in VASP, 14 runs (3 atoms): 42 to 140 s each on 16 vCPUs (AMD EPYC, Intel Xeon).", "RPBE relaxation in VASP, 13 runs (3 atoms): 45 to 148 s each on 16 vCPUs (AMD EPYC, Intel Xeon)."]}